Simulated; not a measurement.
{"material": "Pnma SrHfO₃(001) on Pm-3m RbAu(110)", "family": "junctions of semiconductors and insulators", "design": {"substrate": "RbAu", "film": "SrHfO3", "fit": 1}, "method": "One abrupt interface between two stoichiometric slabs in vacuum, at 0 K, with the film strained to the substrate. Indices are on the axes of each space group's standard setting. Each crystal was relaxed beforehand in r²SCAN+rVV10 in VASP. The learned potential PET-MAD ranked its faces and endings, and with D3 chose the arrangement, and but for magnetic metals and some other magnets set the film's thinning and inner displacements and each slab's far face, which DFT holds as they are. r²SCAN+rVV10 in our DFT code (PAW, 480 eV, dipole correction) relaxed up to 6 Å on each side of the interface, and the same atoms of each slab alone, for up to three pairs of endings. The values are those of the pair with the highest work of separation less the cost of its two cuts, which is the potential's less what the bare slabs gain in DFT. Band edges are those of the unstrained bulk crystals in HSE06, plus any spin–orbit shift from r²SCAN in VASP, lined up by the atoms' potentials in each slab's middle, and followed to the interface along any field there.", "check_against_measurements": {"summary": "The valence offsets were compared with published measurements on 103 pairs, whatever face was measured, and the conduction offsets on 40, many of them derived from measured gaps. They were 0.91 and 0.93 eV off (root mean square). Half of the valence offsets were within 0.38 eV, but 19 missed by over 1 eV, and the worst by 3.9 eV. Sorted afterwards, those with a face that is said to be made neutral by a partly filled plane, or with a warning of a field, did no better than predicting no change, and those with a gap of over 6 eV were about 1.2 eV off. The work and the dipole are unchecked. About a fifth of the library was added after this comparison: most of its magnets, ordered alloys and semimetals, every crystal of over 24 atoms, and those with Pr, Nd or a noble gas.", "properties": {"valence offset": {"bar": "missed, with a mean error in a change of 0.92 eV, against a bar of 0.35 and 1.76 for predicting no change", "least_change_taken_as_resolved": "0.95 eV"}, "conduction offset": {"bar": "missed, with a mean error in a change of 0.70 eV, against a bar of 0.35 and 1.42 for predicting no change", "least_change_taken_as_resolved": "0.95 eV"}}}, "warnings": ["Nothing tests how far the two crystals would react in time, or whether this interface could be grown. Other faces, endings or oxygen contents can give very different values."], "substrate": {"formula": "RbAu", "space_group": "Pm-3m", "lattice_lengths_A": [4.047, 4.047, 4.047], "face": "(110)", "cells_in_the_ending": 1, "outer_planes_before_relaxing": "RbAu, RbAu at 2.9 Å", "on_the_relaxed_bare_face": "each element's outermost atom lies at a depth of 0.0 Å for Rb and 0.2 Å for Au", "hse06_gap_eV": 0.18, "r2scan_rvv10_gap_without_spin_orbit_coupling_eV": 0.38, "spin_orbit_coupling_included": true, "bare_ionisation_energy_eV": 2.87, "bare_electron_affinity_eV": 2.69}, "film": {"formula": "SrHfO3", "space_group": "Pnma", "lattice_lengths_A": [5.779, 8.146, 5.761], "face": "(001)", "cells_in_the_ending": 1, "outer_planes_before_relaxing": "O₂, O at 0.9 Å, Sr₂Hf₂ at 1.3 Å, O at 1.7 Å", "on_the_relaxed_bare_face": "each element's outermost atom lies at a depth of 0.0 Å for O, 0.7 Å for Sr and 1.0 Å for Hf", "note": "The lattice lengths are the unstrained crystal's, and the bare levels the strained film's.", "hse06_gap_eV": 5.74, "r2scan_rvv10_gap_without_spin_orbit_coupling_eV": 4.77, "spin_orbit_coupling_included": true, "bare_ionisation_energy_eV": 7.23, "bare_electron_affinity_eV": 1.49}, "fit": "1 cell of SrHfO₃(001) on 2 of RbAu(110), with [100] along [1-10], in 46.3 Å² and 102 atoms; the film is strained by −0.7% and −1.0% in the plane and +0.6% along its normal", "values": {"valence_offset_eV": -2.97, "conduction_offset_eV": 2.59, "work_of_separation_J_per_m2": 1.0, "shortest_distance_across_A": 2.85, "interface_dipole_eV": 1.39, "alignment": "straddling (type I), with the lower conduction edge in RbAu and the higher valence edge in RbAu"}, "standard_errors": {}, "definitions": {"valence_offset_eV": "The film's valence edge less the substrate's.", "conduction_offset_eV": "The film's conduction edge less the substrate's.", "work_of_separation_J_per_m2": "The energy to part the interface into two relaxed slabs, with the film still strained.", "shortest_distance_across_A": "The shortest distance between an atom of the substrate and one of the film.", "interface_dipole_eV": "How far joining raises the film's levels against the substrate's, from where a common vacuum level puts them."}, "search": ["the learned potential PET-MAD, with D3's dispersion, relaxed 32 placings of 2 pairs of endings, and has a work of separation of 1.04 J/m² for this one", "RbAu ends, before relaxing and in one cell of its face, in RbAu, RbAu at 2.9 Å", "SrHfO₃ ends, before relaxing and in one cell of its face, in O₂, O at 0.9 Å, Sr₂Hf₂ at 1.3 Å, O at 1.7 Å"], "other_endings": ["in the same DFT with SrHfO₃ ending in O, O at 0.4 Å, O at 1.2 Å, Sr₂Hf₂ at 1.6 Å (the cut goes through a plane of O₂, and leaves it partly filled, with O), which ranks 0.45 J/m² behind: valence offset −3.15 eV, conduction offset +2.41 eV, dipole +1.44 eV and work of separation 0.68 J/m², with a bare ionisation energy of 7.46 eV for SrHfO₃ and Hf–Au nearest across (its joined cell's furthest atom, of O, moved 1.09 Å)"], "bonding": "shortest distance across 2.85 Å (O–Rb, the film's atom first); contacts within 1.17 times their covalent radii and 0.7 Å of both atoms' shortest: O–Rb 10.8 per nm² at 2.85–3.01 Å, Hf–Au 4.3 per nm² at 3.07 Å, Sr–Rb 4.3 per nm² at 3.38–3.47 Å, Sr–Au 8.6 per nm² at 3.45–3.56 Å", "structure": {"cell_A": [[0.0, 5.723, 0.0], [-8.093, 0.0, 0.0], [0.0, 0.0, 56.0]], "symbols": "Rb Au Rb Au Rb Au Rb Au Rb Au Rb Au Rb Au Rb Au Rb Au Rb Au Rb Au Rb Au Rb Au Rb Au Rb Au Rb Au O O O Sr Hf Hf Sr O O O O O O Sr Hf Hf Sr O O O O O O Sr Hf Hf Sr O O O O O O Sr Hf Hf Sr O O O O O O Sr Hf Hf Sr O O O O O O Sr Hf Hf Sr O O O O O O Sr Hf Hf Sr O O O", "substrate_atoms": 32, "positions_from_the_learned_potential_A": [[-4.05, 2.87, 7.4], [-2.03, 0.01, 7.58], [-4.05, 0.0, 10.34], [-2.03, 2.87, 10.26], [-4.05, 2.86, 13.14], [-2.02, 0.0, 13.14], [-4.05, 0.0, 16.0], [-2.02, 2.86, 16.0], [-4.05, 2.86, 18.86], [-2.02, 0.0, 18.86], [-4.05, 0.0, 21.72], [-2.02, 2.86, 21.72], [-4.04, 2.9, 24.65], [-2.03, 0.02, 24.45], [-4.01, 0.21, 27.3], [-1.82, 2.86, 27.74], [-0.0, 2.87, 7.4], [-6.08, 0.01, 7.58], [-0.0, 0.0, 10.34], [-6.07, 2.87, 10.26], [0.0, 2.86, 13.14], [-6.07, 0.0, 13.14], [0.0, 0.0, 16.0], [-6.07, 2.86, 16.0], [0.0, 2.86, 18.86], [-6.07, 0.0, 18.86], [0.0, 0.0, 21.72], [-6.07, 2.86, 21.72], [-8.08, 2.87, 24.6], [-6.04, 0.02, 24.45], [-8.07, 0.06, 27.24], [-6.21, 2.86, 27.74], [-2.04, 3.39, 48.6], [-5.99, 3.39, 48.6], [-8.06, 1.28, 48.1], [-4.01, 4.5, 47.72], [-6.09, 1.73, 47.64], [-1.94, 1.73, 47.63], [-8.06, 4.48, 47.88], [-4.01, 1.32, 47.65], [-1.8, 5.59, 46.45], [-6.22, 5.59, 46.45], [-1.75, 2.62, 45.91], [-6.29, 2.62, 45.91], [-4.01, 4.21, 45.2], [-8.06, 1.34, 44.76], [-6.03, 4.39, 44.81], [-2.0, 4.39, 44.81], [-4.02, 1.63, 44.76], [-8.06, 4.44, 44.4], [-2.29, 0.25, 43.51], [-5.74, 0.24, 43.5], [-2.29, 3.11, 43.15], [-5.73, 3.1, 43.16], [-8.06, 1.58, 42.29], [-4.01, 4.49, 41.9], [-6.04, 1.49, 41.88], [-1.99, 1.5, 41.88], [-8.06, 4.23, 41.86], [-4.01, 1.4, 41.47], [-1.69, 5.6, 40.61], [-6.34, 5.61, 40.6], [-1.69, 2.74, 40.25], [-6.34, 2.75, 40.26], [-4.01, 4.27, 39.39], [-8.06, 1.36, 39.01], [-6.04, 4.36, 38.98], [-1.99, 4.36, 38.98], [-4.01, 1.63, 38.96], [-8.06, 4.43, 38.57], [-2.29, 0.25, 37.71], [-5.74, 0.24, 37.7], [-2.29, 3.11, 37.35], [-5.73, 3.1, 37.36], [-8.06, 1.58, 36.49], [-4.01, 4.49, 36.11], [-6.04, 1.49, 36.08], [-1.99, 1.5, 36.08], [-8.06, 4.23, 36.06], [-4.01, 1.4, 35.67], [-1.69, 5.6, 34.82], [-6.34, 5.61, 34.81], [-1.69, 2.75, 34.45], [-6.34, 2.76, 34.46], [-4.01, 4.26, 33.55], [-8.06, 1.37, 33.18], [-6.05, 4.34, 33.17], [-1.98, 4.34, 33.17], [-4.01, 1.64, 33.17], [-8.06, 4.5, 32.78], [-2.24, 0.35, 32.02], [-5.78, 0.35, 32.02], [-2.17, 3.14, 31.51], [-5.86, 3.14, 31.52], [-8.06, 1.59, 30.51], [-4.02, 4.2, 30.19], [-6.01, 1.32, 30.3], [-2.02, 1.33, 30.3], [-8.06, 4.16, 30.29], [-4.01, 1.63, 29.99], [-1.93, 5.4, 29.26], [-6.1, 5.4, 29.27]], "relaxed_positions_A": [[-4.05, 2.87, 7.4], [-2.03, 0.01, 7.58], [-4.05, 0.0, 10.34], [-2.03, 2.87, 10.26], [-4.05, 2.86, 13.14], [-2.02, 0.0, 13.14], [-4.05, 0.0, 16.0], [-2.02, 2.86, 16.0], [-4.05, 2.86, 18.86], [-2.02, 0.0, 18.86], [-4.05, 0.0, 21.72], [-2.02, 2.86, 21.72], [-4.04, 2.89, 24.66], [-2.04, -0.01, 24.46], [-4.03, 0.24, 27.32], [-1.85, 2.91, 27.7], [-0.0, 2.87, 7.4], [-6.08, 0.01, 7.58], [-0.0, 0.0, 10.34], [-6.07, 2.87, 10.26], [0.0, 2.86, 13.14], [-6.07, 0.0, 13.14], [0.0, 0.0, 16.0], [-6.07, 2.86, 16.0], [0.0, 2.86, 18.86], [-6.07, 0.0, 18.86], [0.0, 0.0, 21.72], [-6.07, 2.86, 21.72], [-8.08, 2.86, 24.61], [-6.04, -0.01, 24.47], [-8.07, 0.11, 27.26], [-6.2, 2.91, 27.7], [-2.05, 3.39, 48.61], [-5.99, 3.39, 48.61], [-8.07, 1.28, 48.11], [-4.02, 4.49, 47.74], [-6.09, 1.72, 47.65], [-1.95, 1.72, 47.65], [-8.07, 4.47, 47.89], [-4.02, 1.31, 47.67], [-1.81, 5.58, 46.46], [-6.23, 5.58, 46.47], [-1.75, 2.61, 45.92], [-6.29, 2.61, 45.93], [-4.02, 4.2, 45.22], [-8.07, 1.33, 44.77], [-6.04, 4.38, 44.82], [-2.01, 4.38, 44.82], [-4.03, 1.62, 44.78], [-8.07, 4.43, 44.42], [-2.3, 0.24, 43.53], [-5.75, 0.23, 43.52], [-2.3, 3.1, 43.16], [-5.74, 3.09, 43.17], [-8.07, 1.57, 42.31], [-4.02, 4.48, 41.92], [-6.04, 1.49, 41.9], [-2.0, 1.49, 41.9], [-8.07, 4.22, 41.87], [-4.02, 1.4, 41.48], [-1.7, 5.6, 40.63], [-6.35, 5.61, 40.62], [-1.7, 2.73, 40.26], [-6.34, 2.75, 40.27], [-4.02, 4.26, 39.41], [-8.07, 1.36, 39.02], [-6.04, 4.35, 39.0], [-2.0, 4.35, 39.0], [-4.02, 1.62, 38.97], [-8.07, 4.43, 38.58], [-2.3, 0.24, 37.73], [-5.75, 0.23, 37.72], [-2.3, 3.1, 37.37], [-5.74, 3.09, 37.38], [-8.07, 1.57, 36.51], [-4.02, 4.48, 36.12], [-6.04, 1.49, 36.1], [-2.0, 1.49, 36.1], [-8.07, 4.22, 36.07], [-4.02, 1.4, 35.68], [-1.7, 5.6, 34.83], [-6.35, 5.61, 34.82], [-1.69, 2.75, 34.47], [-6.35, 2.75, 34.48], [-4.02, 4.26, 33.57], [-8.07, 1.37, 33.19], [-6.05, 4.34, 33.19], [-1.99, 4.34, 33.19], [-4.02, 1.64, 33.2], [-8.07, 4.49, 32.79], [-2.26, 0.34, 32.04], [-5.78, 0.34, 32.03], [-2.17, 3.14, 31.53], [-5.87, 3.13, 31.53], [-8.07, 1.59, 30.5], [-4.02, 4.21, 30.21], [-6.01, 1.32, 30.32], [-2.03, 1.32, 30.33], [-8.07, 4.16, 30.31], [-4.02, 1.65, 29.97], [-1.94, 5.4, 29.28], [-6.1, 5.4, 29.28]], "largest_force_eV_per_A": 0.062}, "run_times": ["structure search with the learned potential PET-MAD and D3 (102 atoms): 360 s on 16 vCPUs (AMD EPYC).", "r²SCAN+rVV10 potentials and edges of a bulk crystal in our DFT code, 2 runs (2 to 20 atoms): 3 to 13 s each on 16 vCPUs (AMD EPYC).", "HSE06 band edges of a bulk crystal in our DFT code (2 atoms): 4 s on 16 vCPUs (AMD EPYC).", "HSE06 band edges of a bulk crystal in our DFT code (20 atoms): 32 s on 60 vCPUs (AMD EPYC).", "r²SCAN+rVV10 relaxation of a slab in our DFT code, 5 runs (32 to 102 atoms): 17 to 509 s each on 16 vCPUs (AMD EPYC, Intel Xeon).", "r²SCAN+rVV10 single point of a slab in our DFT code, 5 runs (32 to 102 atoms): 17 to 206 s each on 16 vCPUs (AMD EPYC)."]}